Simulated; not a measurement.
{"formula": "Y2Ni5Zn5", "space_group": "Pmmm", "property": "plasma frequency and Fermi velocity", "method": {"name": "r²SCAN", "program": "The DFT code and BoltzTraP2 26.3.1", "known_error": "In our tests on 28 metals, its plasma frequencies missed the measured ones by 13% in the median and were mostly too high, most of all in the magnets Fe and FeSn, at 1.7 and 2.6 times the measured."}, "notes": ["BoltzTraP2 interpolated the bands from 3568 irreducible k-points. The sums over the Fermi surface are at 300 K, without spin–orbit coupling. The plasma frequency is Drude's, unscreened. All electrons are taken to have one mean free path λ, which isn't calculated. Correlations that make electrons heavier are left out."], "structure": {"cell": {"a": 4.018, "b": 5.062, "c": 8.671}, "sites": [["Y", "1a", 0, 0, 0], ["Y", "1g", 0, 0.5, 0.5], ["Ni", "1d", 0.5, 0, 0.5], ["Ni", "2q", 0, 0, 0.3396], ["Ni", "2r", 0, 0.5, 0.1666], ["Zn", "1f", 0.5, 0.5, 0], ["Zn", "4v", 0.5, 0.2474, 0.2557]], "relaxed_in": "r²SCAN", "starting_structure": "a guess, made by putting other elements into another crystal's structure, and relaxing or resizing it with learned potentials"}, "values": {"plasma_frequency_eV": 4.49, "rms_fermi_velocity_1e5_m_per_s": 4.74, "resistivity_times_mean_free_path_1e-16_ohm_m2": 12.6, "lowest_plasma_frequency_eV": 3.75, "highest_plasma_frequency_eV": 5.41, "resistivity_times_mean_free_path_along_best_axis_1e-16_ohm_m2": 8.59, "resistivity_times_mean_free_path_along_worst_axis_1e-16_ohm_m2": 17.6}, "ground_state": {"method": "r²SCAN", "program": "dft", "energy_above_hull_meV_per_atom": 1, "magnetic_order": "none"}, "notes_on_the_results": {"notes": ["The plasma frequency is 5.41 eV along a, 4.16 along c and 3.75 along b, with a root mean square of 4.49. On their own k-mesh, these sums have 0.50 states per eV and atom at the Fermi level.", "The resistivity times λ is 8.59 × 10⁻¹⁶ Ω m² along a, 15.4 along c and 17.6 along b, with a harmonic mean of 12.6."]}, "run_times": {"this_property": ["r²SCAN single point with band energies, 13 runs (12 atoms, 252 k-points): from 10 s (bands at 90 k-points) to 32 s (bands at 320 k-points) on 16 vCPUs (AMD EPYC), summing to 5.1 min.", "BoltzTraP2, band interpolation and Boltzmann transport, 4 runs (12 atoms): from 5 s (8 bands, 90 irreducible k-points) to 16 s (9 bands, 1,350 irreducible k-points) on 4 vCPUs (AMD EPYC), summing to 33 s.", "BoltzTraP2, band interpolation and Boltzmann transport (12 atoms, 9 bands, 3,568 irreducible k-points): 44 s on 32 vCPUs (Intel Xeon).", "Together these used 1.8 vCPU-hours."]}}